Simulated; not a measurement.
{"series": "Adsorption of HF on H-ended Ge", "what_changes": "the face", "about": "These values are gathered from the members' own records, and the series may have further members that aren't given here. A pair of members is compared in the methods that have both. The methods disagree on it if two put it in opposite orders, each by more than any stated margin, and it's otherwise too close to tell if one is within that margin. Signs are counted likewise. A percentage is null where the mean size is within the margin. Agreement between methods doesn't show that they're right.", "quantities": [{"quantity": "adsorption energy, in eV", "methods_and_checks": ["Plane-wave PAW DFT, with one adsorbate in a periodic slab's cell. A learned potential proposed the poses, r²SCAN+rVV10 relaxed the best, and the other functionals took its lowest structure, which they relaxed again on metals and left as it was elsewhere, so another form may be lower in them. Each value is for the lowest structure found in which the adsorbate stays whole, counted from the clean slab and the free adsorbate, and is negative for binding. A member that reacted in every start, or in effect in its lowest structure, is missing. Reactions weren't searched for and no barrier was calculated, so a member with no remark on a lower product may be only metastable too. Members can also differ in their cell, as each one's coverage shows, and unlike surfaces in their slab's thickness and in how fully they're ended."], "members": [{"member": "Ge(100)-(2×1), with one H on each dimer atom", "note": "0.8 per nm²; no bond to the surface; its class is unchecked against measurements", "r²SCAN+rVV10": -0.24, "rev-vdW-DF2": -0.19, "RPBE-D3": -0.17, "HSE06-D3": -0.2, "ωB97M-V": -0.22}, {"member": "Ge(110), with one H on each top Ge atom", "note": "0.7 per nm²; no bond to the surface; its class is unchecked against measurements", "r²SCAN+rVV10": -0.16, "rev-vdW-DF2": -0.14, "RPBE-D3": -0.14, "HSE06-D3": -0.14, "ωB97M-V": -0.13}, {"member": "Ge(111), with one H on each top Ge atom", "note": "0.8 per nm²; no bond to the surface; its class is unchecked against measurements", "r²SCAN+rVV10": -0.16, "rev-vdW-DF2": -0.14, "RPBE-D3": -0.12, "HSE06-D3": -0.14, "ωB97M-V": -0.13}], "agreement": {"margin": 0.05, "all methods": {"on_each_member's_sign": {"agree": 3, "disagree": 0}, "on_each_pair's_order": {"agree": 0, "disagree": 0, "too_close_to_tell": 3}}, "rev-vdW-DF2 against r²SCAN+rVV10": {"on_each_member's_sign": {"agree": 3, "disagree": 0}, "on_each_pair's_order": {"agree": 0, "disagree": 0, "too_close_to_tell": 3}, "mean_difference": 0.03, "mean_absolute_difference_as_percent_of_the_mean_size": 16.1, "mean_absolute_difference_in_changes_between_members_as_percent_of_their_mean_size": 37.5}, "RPBE-D3 against r²SCAN+rVV10": {"on_each_member's_sign": {"agree": 3, "disagree": 0}, "on_each_pair's_order": {"agree": 0, "disagree": 0, "too_close_to_tell": 3}, "mean_difference": 0.0433, "mean_absolute_difference_as_percent_of_the_mean_size": 23.2, "mean_absolute_difference_in_changes_between_members_as_percent_of_their_mean_size": 62.5}, "HSE06-D3 against r²SCAN+rVV10": {"on_each_member's_sign": {"agree": 3, "disagree": 0}, "on_each_pair's_order": {"agree": 2, "disagree": 0, "too_close_to_tell": 1}, "mean_difference": 0.0267, "mean_absolute_difference_as_percent_of_the_mean_size": 14.3, "mean_absolute_difference_in_changes_between_members_as_percent_of_their_mean_size": 25.0}, "ωB97M-V against r²SCAN+rVV10": {"on_each_member's_sign": {"agree": 3, "disagree": 0}, "on_each_pair's_order": {"agree": 2, "disagree": 0, "too_close_to_tell": 1}, "mean_difference": 0.0267, "mean_absolute_difference_as_percent_of_the_mean_size": 14.3, "mean_absolute_difference_in_changes_between_members_as_percent_of_their_mean_size": 12.5}}}]}